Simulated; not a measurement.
{"material": "Fm-3m Pb(111) on P6₃/m Ba₄Ta₂O₉(0001)", "family": "metals on semiconductors and insulators", "design": {"substrate": "Ba4Ta2O9", "film": "Pb", "fit": 1}, "method": "One abrupt interface between two stoichiometric slabs in vacuum, at 0 K, with the film strained to the substrate. Indices are on the axes of each space group's standard setting. Each crystal was relaxed beforehand in r²SCAN+rVV10 in VASP. The learned potential PET-MAD ranked its faces and endings, and with D3 chose the arrangement, and but for magnetic metals and some other magnets set the film's thinning and inner displacements and each slab's far face, which DFT holds as they are. r²SCAN+rVV10 in our DFT code (PAW, 480 eV, dipole correction) relaxed up to 6 Å on each side of the interface, and the same atoms of each slab alone, for up to three pairs of endings. The values are those of the pair with the highest work of separation less the cost of its two cuts, which is the potential's less what the bare slabs gain in DFT. Band edges are those of the unstrained bulk crystals in HSE06, plus any spin–orbit shift from r²SCAN in VASP, lined up by the atoms' potentials in each slab's middle, and followed to the interface along any field there.", "check_against_measurements": {"summary": "The barriers were compared with published measurements on 249 pairs, whatever face was measured and with a pair's two barriers related by its measured gap, and were 0.45 eV off for electrons and 0.53 for holes (root mean square), with the largest misses on wide gaps. Their differences between two substrates under one metal beat predicting none, though for electrons only narrowly without the gaps of over 5 eV, but those between two metals on one substrate didn't: they were 0.44 eV off against 0.38, though 70% of those measured at 0.2 eV or more had the right sign. The works were compared with those of 62 pairs, mostly from liquid drops on ceramics or glass and then raised by 28% (the median by which the solid metals' calculated surface energies exceed their liquids' measured surface tensions), and were 0.76 J/m² too high on average, most of all on nitrides, SiC and diamond, and their differences were worse than predicting none (1.04 against 0.54 J/m²). The dipole is unchecked. Where two metals' barriers were calculated to differ by 0.65 eV or more, the measured difference was typically a third of that, so a ranking of metals is the calculation's, and may not hold in real contacts. The 25 electron barriers that were calculated at 0.6 eV or less, with 1.5 eV or more for holes, were 0.5 eV too low on average. About a fifth of the library was added after this comparison: most of its magnets, ordered alloys and semimetals, every crystal of over 24 atoms, and those with Pr, Nd or a noble gas. Eleven electron barriers with those metals, seven of them Cr's, were then 0.77 eV off, or 0.43 without Cr on BN, which was 2.2 eV too low. Three more were stopped unfinished.", "properties": {"electron barrier": {"bar": "missed, with an error in a change of substrate of 0.63 eV, against a bar of 0.40 and 1.31 for predicting no change", "least_change_taken_as_resolved": "0.65 eV"}, "hole barrier": {"bar": "missed, with an error in a change of substrate of 0.80 eV, against a bar of 0.40 and 1.71 for predicting no change", "least_change_taken_as_resolved": "0.8 eV"}}, "failed": {"a barrier's change between two metals on one substrate": "an error of 0.44 eV, against a bar of 0.40 and 0.38 for predicting no change", "work of separation": "an error in a change of 1.04 J/m², against a bar of 0.45 and 0.54 for predicting no change"}}, "known_limit": "Against measurements of liquid metals on crystals with a gap, this method's works of separation did worse than predicting no change. They are those of ideal, clean faces, and can be many times the measured ones, above all on diamond, SiC and nitrides.", "warnings": ["Only those faces of Ba₄Ta₂O₉ that have small cells were tried, so it may have one of lower energy.", "Nothing tests how far the two crystals would react in time, or whether this interface could be grown. Other faces, endings or oxygen contents can give very different values."], "caution": "Some of these results are doubtful; see the notes after them.", "substrate": {"formula": "Ba4Ta2O9", "space_group": "P6_3/m", "lattice_lengths_A": [6.069, 6.069, 16.417], "face": "(0001)", "cells_in_the_ending": 2, "outer_planes_before_relaxing": "Ba, O₆ at 1.8 Å, Ba₂ at 2.2 Å, Ta₂ at 2.6 Å", "on_the_relaxed_bare_face": "each element's outermost atom lies at a depth of 0.0 Å for Ba, 1.3 Å for O and 2.3 Å for Ta", "hse06_gap_eV": 5.6, "r2scan_rvv10_gap_without_spin_orbit_coupling_eV": 4.56, "spin_orbit_coupling_included": true, "bare_ionisation_energy_eV": 4.29, "bare_electron_affinity_eV": -1.31}, "film": {"formula": "Pb", "space_group": "Fm-3m", "lattice_lengths_A": [4.963, 4.963, 4.963], "face": "(111)", "cells_in_the_ending": 1, "outer_planes_before_relaxing": "Pb, Pb at 2.9 Å", "note": "The lattice lengths are the unstrained crystal's, and the bare levels the strained film's.", "bare_work_function_eV": 3.69}, "fit": "6 cells of Pb(111) on 2 of Ba₄Ta₂O₉(0001), with [1-21] along [11-20], in 63.8 Å² and 120 atoms; the film is strained by −0.1% and −0.1% in the plane and +0.4% along its normal", "values": {"electron_barrier_eV": 2.26, "hole_barrier_eV": 3.34, "work_of_separation_J_per_m2": 0.62, "shortest_distance_across_A": 2.36, "interface_dipole_eV": 2.74}, "standard_errors": {}, "definitions": {"electron_barrier_eV": "The substrate's conduction edge less the Fermi level.", "hole_barrier_eV": "The Fermi level less the substrate's valence edge.", "work_of_separation_J_per_m2": "The energy to part the interface into two relaxed slabs, with the film still strained.", "shortest_distance_across_A": "The shortest distance between an atom of the substrate and one of the film.", "interface_dipole_eV": "How far joining raises the film's levels against the substrate's, from where a common vacuum level puts them."}, "search": ["the learned potential PET-MAD, with D3's dispersion, relaxed 32 placings, and has a work of separation of 0.60 J/m² for this one", "Ba₄Ta₂O₉(0001) is made neutral by a partly filled outer plane, and ends, before relaxing and in 2 cells of its face, in Ba, O₆ at 1.8 Å, Ba₂ at 2.2 Å, Ta₂ at 2.6 Å"], "other_endings": [], "bonding": "shortest distance across 2.36 Å (Pb–O, the film's atom first); contacts within 1.17 times their covalent radii and 0.7 Å of both atoms' shortest: Pb–O 3.1 per nm² at 2.36–2.42 Å, Pb–Ba 11.0 per nm² at 3.62–4.17 Å", "structure": {"cell_A": [[6.069, 0.0, 0.0], [0.0, 10.513, 0.0], [0.0, 0.0, 51.2]], "symbols": "Ba O O O O O O Ba Ba Ta Ta Ba O O O Ba O O O Ta Ta Ba Ba O O O O O O Ba Ba O O O O O O Ba Ba Ta Ta Ba O O O Ba O O O Ta Ta Ba Ba O O O O O O Ba Ba O O O O O O Ba Ba Ta Ta Ba O O O Ba O O O Ta Ta Ba Ba O O O O O O Ba Pb Pb Pb Pb Pb Pb Pb Pb Pb Pb Pb Pb Pb Pb Pb Pb Pb Pb Pb Pb Pb Pb Pb Pb Pb Pb Pb Pb Pb Pb", "substrate_atoms": 90, "positions_from_the_learned_potential_A": [[0.04, 10.47, 6.78], [4.8, 9.13, 8.26], [2.01, 10.03, 8.1], [2.61, 7.18, 8.29], [1.55, 4.03, 8.31], [4.76, 4.54, 8.35], [5.71, 1.76, 8.26], [3.03, 1.91, 8.74], [0.04, 6.81, 8.61], [3.09, 8.76, 9.1], [6.05, 3.47, 9.12], [6.07, 0.0, 10.69], [1.6, 8.31, 10.56], [3.35, 10.29, 10.6], [4.21, 7.77, 10.59], [3.04, 5.26, 10.44], [4.61, 2.93, 10.64], [0.26, 5.0, 10.6], [1.18, 2.47, 10.63], [3.03, 8.76, 12.09], [-0.0, 3.5, 12.09], [3.03, 1.75, 12.54], [-0.0, 7.01, 12.54], [2.62, 7.12, 12.93], [4.66, 9.22, 12.93], [1.82, 9.94, 12.93], [5.65, 1.86, 12.93], [1.63, 3.97, 12.93], [4.85, 4.69, 12.93], [0.0, 0.0, 14.71], [3.03, 5.26, 14.71], [3.45, 3.39, 16.48], [1.4, 1.29, 16.48], [4.25, 0.57, 16.48], [0.42, 8.65, 16.48], [4.44, 6.55, 16.48], [1.21, 5.83, 16.48], [3.03, 8.76, 16.88], [-0.0, 3.5, 16.88], [3.03, 1.75, 17.33], [-0.0, 7.01, 17.33], [0.0, 0.0, 18.81], [4.49, 2.26, 18.81], [2.74, 0.23, 18.81], [1.87, 2.76, 18.81], [3.03, 5.26, 18.81], [1.46, 7.52, 18.81], [5.78, 5.49, 18.81], [4.9, 8.02, 18.81], [3.03, 1.75, 20.3], [-0.0, 7.01, 20.3], [3.03, 8.76, 20.75], [-0.0, 3.5, 20.75], [1.4, 1.29, 21.14], [4.25, 0.57, 21.14], [3.45, 3.39, 21.14], [4.44, 6.55, 21.14], [1.21, 5.83, 21.14], [0.42, 8.65, 21.14], [0.0, 0.0, 22.92], [3.03, 5.26, 22.92], [4.66, 9.22, 24.69], [1.82, 9.94, 24.69], [2.62, 7.12, 24.69], [1.63, 3.97, 24.69], [4.85, 4.69, 24.69], [5.65, 1.86, 24.69], [3.03, 1.75, 25.09], [-0.0, 7.01, 25.09], [3.03, 8.76, 25.52], [0.0, 3.5, 25.53], [6.07, 0.03, 26.99], [1.58, 8.23, 27.03], [3.28, 10.28, 27.01], [4.2, 7.77, 27.04], [3.04, 5.22, 27.01], [4.64, 2.97, 27.04], [0.27, 5.02, 27.05], [1.21, 2.54, 27.03], [3.0, 8.77, 28.48], [0.03, 3.49, 28.52], [3.05, 1.74, 29.01], [6.06, 7.01, 28.93], [2.69, 7.12, 29.36], [4.63, 9.37, 29.28], [1.7, 9.9, 29.3], [5.79, 1.77, 29.3], [1.63, 4.04, 29.38], [4.81, 4.6, 29.37], [3.08, 5.33, 31.12], [4.54, 8.32, 44.42], [0.5, 8.31, 41.66], [5.56, 10.07, 38.73], [4.6, 8.38, 35.81], [2.78, 8.98, 33.05], [4.54, 1.31, 44.42], [0.5, 1.31, 41.66], [5.56, 3.06, 38.73], [4.56, 1.32, 35.82], [1.55, 1.51, 33.21], [1.51, 10.07, 44.42], [3.54, 10.07, 41.66], [2.52, 1.31, 38.73], [1.53, 10.17, 35.91], [6.03, 10.41, 30.83], [4.54, 4.82, 44.42], [0.5, 4.81, 41.66], [5.56, 6.56, 38.73], [4.49, 4.88, 35.83], [0.25, 4.66, 33.23], [1.51, 3.07, 44.42], [3.54, 3.06, 41.66], [2.52, 4.81, 38.73], [1.53, 3.21, 35.96], [4.49, 2.21, 32.78], [1.51, 6.57, 44.42], [3.54, 6.56, 41.66], [2.52, 8.32, 38.73], [1.57, 6.74, 35.6], [5.89, 7.72, 32.86]], "relaxed_positions_A": [[0.04, 10.47, 6.78], [4.8, 9.13, 8.26], [2.01, 10.03, 8.1], [2.61, 7.18, 8.29], [1.55, 4.03, 8.31], [4.76, 4.54, 8.35], [5.71, 1.76, 8.26], [3.03, 1.91, 8.74], [0.04, 6.81, 8.61], [3.09, 8.76, 9.1], [6.05, 3.47, 9.12], [6.07, 0.0, 10.69], [1.6, 8.31, 10.56], [3.35, 10.29, 10.6], [4.21, 7.77, 10.59], [3.04, 5.26, 10.44], [4.61, 2.93, 10.64], [0.26, 5.0, 10.6], [1.18, 2.47, 10.63], [3.03, 8.76, 12.09], [0.0, 3.5, 12.09], [3.03, 1.75, 12.54], [0.0, 7.01, 12.54], [2.62, 7.12, 12.93], [4.66, 9.22, 12.93], [1.82, 9.94, 12.93], [5.65, 1.86, 12.93], [1.63, 3.97, 12.93], [4.85, 4.69, 12.93], [0.0, 0.0, 14.71], [3.03, 5.26, 14.71], [3.45, 3.39, 16.48], [1.4, 1.29, 16.48], [4.25, 0.57, 16.48], [0.42, 8.65, 16.48], [4.44, 6.55, 16.48], [1.21, 5.83, 16.48], [3.03, 8.76, 16.88], [0.0, 3.5, 16.88], [3.03, 1.75, 17.33], [0.0, 7.01, 17.33], [0.0, 0.0, 18.81], [4.49, 2.26, 18.81], [2.74, 0.23, 18.81], [1.87, 2.76, 18.81], [3.03, 5.26, 18.81], [1.46, 7.52, 18.81], [5.78, 5.49, 18.81], [4.9, 8.02, 18.81], [3.03, 1.75, 20.3], [0.0, 7.01, 20.3], [3.03, 8.76, 20.75], [0.0, 3.5, 20.75], [1.4, 1.29, 21.14], [4.25, 0.57, 21.14], [3.45, 3.39, 21.14], [4.44, 6.55, 21.14], [1.21, 5.83, 21.14], [0.42, 8.65, 21.14], [0.0, 0.0, 22.92], [3.03, 5.26, 22.92], [4.66, 9.22, 24.69], [1.82, 9.94, 24.69], [2.62, 7.12, 24.69], [1.63, 3.97, 24.69], [4.85, 4.69, 24.69], [5.65, 1.86, 24.69], [3.03, 1.75, 25.09], [0.0, 7.01, 25.09], [3.04, 8.76, 25.52], [0.0, 3.5, 25.54], [6.06, 0.03, 27.01], [1.58, 8.22, 27.02], [3.28, 10.28, 27.0], [4.2, 7.76, 27.02], [3.04, 5.22, 27.03], [4.63, 2.97, 27.03], [0.27, 5.02, 27.04], [1.2, 2.53, 27.02], [3.0, 8.76, 28.48], [0.02, 3.49, 28.53], [3.04, 1.73, 29.01], [6.05, 7.01, 28.94], [2.7, 7.11, 29.35], [4.64, 9.36, 29.26], [1.7, 9.89, 29.29], [5.78, 1.78, 29.29], [1.63, 4.04, 29.38], [4.8, 4.61, 29.36], [3.07, 5.32, 31.14], [4.56, 8.48, 44.31], [0.52, 8.47, 41.55], [5.57, 10.22, 38.62], [4.63, 8.41, 35.72], [2.87, 9.06, 32.98], [4.56, 1.47, 44.31], [0.52, 1.46, 41.55], [5.57, 3.21, 38.62], [4.57, 1.29, 35.7], [1.5, 1.49, 33.25], [1.52, 10.23, 44.31], [3.55, 10.22, 41.55], [2.54, 1.46, 38.62], [1.56, 10.14, 35.86], [6.02, 10.37, 30.89], [4.56, 4.97, 44.31], [0.52, 4.97, 41.55], [5.57, 6.72, 38.62], [4.42, 4.83, 35.8], [0.23, 4.63, 33.27], [1.52, 3.22, 44.31], [3.55, 3.21, 41.55], [2.54, 4.97, 38.62], [1.56, 3.18, 35.92], [4.45, 2.18, 32.68], [1.52, 6.73, 44.31], [3.55, 6.72, 41.55], [2.54, 8.47, 38.62], [1.67, 6.74, 35.52], [5.94, 7.71, 32.86]], "largest_force_eV_per_A": 0.037}, "notes_on_the_results": {"warnings": ["Ba₄Ta₂O₉'s bare levels, and so the dipole, are those of its partly filled plane, and may be far from a real surface's. So may the line-up, where the crystals hardly bond.", "The joined cell has rearranged, moving an atom of Pb in Pb by 3.2 Å, and another search could end elsewhere."]}, "run_times": ["structure search with the learned potential PET-MAD and D3 (120 atoms): 291 s on 16 vCPUs (AMD EPYC).", "r²SCAN+rVV10 potentials and edges of a bulk crystal in our DFT code (30 atoms): 9 s on 16 vCPUs (AMD EPYC).", "HSE06 band edges of a bulk crystal in our DFT code (30 atoms): 21 s on 60 vCPUs (AMD EPYC).", "r²SCAN+rVV10 relaxation of a slab in our DFT code (120 atoms): 3,221 s on 16 vCPUs (AMD EPYC).", "r²SCAN+rVV10 single point of a slab in our DFT code (120 atoms): 729 s on 60 vCPUs (Intel Xeon).", "r²SCAN+rVV10 relaxation of a slab in our DFT code, 2 runs (30 to 90 atoms): 49 to 160 s each on 16 vCPUs (AMD EPYC, Intel Xeon).", "r²SCAN+rVV10 single point of a slab in our DFT code, 2 runs (30 to 90 atoms): 35 to 136 s each on 16 vCPUs (AMD EPYC)."]}